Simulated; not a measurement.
{"formula": "Ca3YAs3", "space_group": "P2_13", "property": "lattice thermal conductivity", "of": {"temperature_K": 600}, "method": {"name": "the phonons' Boltzmann equation with three-phonon, four-phonon and isotope scattering, and wave-like tunnelling between branches, on forces from r²SCAN", "program": "The DFT code, phono3py 4.13 and FourPhonon 1.3, with our own scripts for the force constants", "known_error": "In our test of r²SCAN near 300 K on 44 crystals that are bonded in three dimensions, it lay typically 13% above single crystals' measured values and 50% above polycrystals', and one in ten was off by a factor of 2."}, "notes": ["The crystal is taken as perfectly ordered, and any mixing of its elements on one kind of site, as in a solid solution, would usually lower the conductivity, and greatly if their masses differ widely.", "The conductivity is a mean over directions, for the perfect lattice as it is at 0 K, whether or not that survives to this temperature.", "The force constants were fitted to the forces in 50 randomly displaced supercells, with Born charges found by perturbation theory with r²SCAN.", "The strongest bonds set the cubic forces' share, which says little of a loosely held atom.", "The carriers' medians are weighted by the heat that each mode carries, and that of the free path needn't be the product of the other two. These medians follow whichever modes still carry the heat, so more scattering can raise them.", "Branches are counted from the lowest at each wavevector.", "The phonons' mesh has 125 wavevectors, and a listed mode's share of the heat is that of all its equivalent wavevectors together. The modes nearest Γ also stand for the longer waves that the mesh misses, so their shares, and those of the lowest frequencies, depend on the mesh.", "Tunnelling between branches is in the conductivity, and is left out of the shares of the heat and of the medians.", "An element's sites are numbered in the order in which the structure lists them.", "Wavevectors q are in the reciprocal axes of the conventional cell.", "The remaining notes are on the crystal's structure and ground state.", "The gap in r²SCAN is typically 20 to 30% too narrow, by our tests."], "values": {"conductivity_W_per_m_K": 1.3, "isotopically_pure_conductivity_W_per_m_K": 1.3, "conductivity_in_100_nm_grains_W_per_m_K": 1.2, "frequency_below_which_heat_is_carried_in_100_nm_grains_cm-1": {"50%": 57, "90%": 172}, "percent_of_heat_by_the_lowest_three_branches_in_100_nm_grains": 59, "lattice_thermal_diffusivity_mm2_per_s": 0.78, "isochoric_heat_capacity_MJ_per_m3_K": 1.64, "heat_carriers": {"median_free_path_nm": 7.6, "median_speed_km_per_s": 2.5, "median_lifetime_ps": 2.8, "percent_of_heat_capacity_that_carries_half_the_heat": 1.6}, "frequency_below_which_heat_is_carried_cm-1": {"50%": 53, "90%": 170}, "percent_of_heat_by_frequency_cm-1": {"0 to 20": 9, "20 to 40": 21, "40 to 60": 29, "60 to 80": 11, "80 to 100": 5, "100 to 120": 3, "120 to 140": 2, "140 to 160": 6, "160 to 180": 9, "180 to 200": 2, "over 200": 4}, "percent_of_heat_by_branch": {"1": 21, "2": 19, "3": 22, "4": 4, "5": 1, "6": 0, "7 to 84": 32}, "modes_that_carry_the_most_heat": [{"branch": 3, "at": "q = (1/5, 1/5, 0)", "equivalent_wavevectors": 12, "frequency_cm-1": 50, "speed_km_per_s": 4.3, "lifetime_ps": 4.1, "percent_of_heat": 7.8}, {"branch": 3, "at": "q = (1/5, 0, 0)", "equivalent_wavevectors": 6, "frequency_cm-1": 39, "speed_km_per_s": 4.9, "lifetime_ps": 4.7, "percent_of_heat": 6.8}, {"branch": 2, "at": "q = (1/5, 0, 0)", "equivalent_wavevectors": 6, "frequency_cm-1": 20, "speed_km_per_s": 2.5, "lifetime_ps": 12, "percent_of_heat": 4.8}, {"branch": 1, "at": "q = (1/5, 0, 0)", "equivalent_wavevectors": 6, "frequency_cm-1": 19, "speed_km_per_s": 2.6, "lifetime_ps": 12, "percent_of_heat": 4.6}, {"branch": 1, "at": "q = (1/5, 1/5, 0)", "equivalent_wavevectors": 12, "frequency_cm-1": 28, "speed_km_per_s": 2.5, "lifetime_ps": 6.6, "percent_of_heat": 4.3}, {"branch": 2, "at": "q = (1/5, 1/5, 0)", "equivalent_wavevectors": 12, "frequency_cm-1": 35, "speed_km_per_s": 3.1, "lifetime_ps": 4.2, "percent_of_heat": 4.2}, {"branch": 3, "at": "q = (1/5, 1/5, 1/5)", "equivalent_wavevectors": 8, "frequency_cm-1": 59, "speed_km_per_s": 4.0, "lifetime_ps": 3.5, "percent_of_heat": 3.5}, {"branch": 1, "at": "q = (2/5, 1/5, 1/5)", "equivalent_wavevectors": 24, "frequency_cm-1": 51, "speed_km_per_s": 2.6, "lifetime_ps": 3.1, "percent_of_heat": 3.3}], "heat_capacity_weighted_anharmonic_linewidth_percent_of_frequency": 3.0, "cubic_forces_at_classical_thermal_displacements_percent_of_harmonic": 23, "four_phonon_percent_of_heat_carrying_phonons_scattering": 14, "tunnelling_percent_of_conductivity": 31}, "structure": {"cell": {"a": 8.872}, "sites": [["Ca", "4a", 0.0667, 0.0667, 0.0667], ["Ca", "4a", 0.5707, 0.5707, 0.5707], ["Ca", "4a", 0.8141, 0.8141, 0.8141], ["Y", "4a", 0.3152, 0.3152, 0.3152], ["As", "12b", 0.0058, 0.2495, 0.38]], "relaxed_in": "r²SCAN", "starting_structure": "a guess, made by putting other elements into another crystal's structure, and relaxing or resizing it with learned potentials"}, "ground_state": {"method": "r²SCAN", "program": "dft", "energy_above_hull_meV_per_atom": 4, "magnetic_order": "none"}, "notes_on_the_results": {"notes": ["The conductivity would be 12% higher without four-phonon scattering, and unchanged in the relaxation-time approximation.", "Our own correction for the longest sound waves, which phono3py's mesh samples poorly, gives 10% of the conductivity.", "The grains' walls are taken to scatter every phonon. The conductivity in grains includes 0.39 W/(m K) of tunnelling, which was calculated again with the walls' scattering added to the modes' widths.", "Tunnelling isn't calculated again for the mean values without four-phonon scattering and with one isotope of each element, but is held at 0.39 W/(m K).", "By the fitted force constants, the lowest optical mode at Γ is 68 cm⁻¹, with 48% of its kinetic energy on Y, 33% on As and 18% on Ca (17% on Ca3); and the lowest mode of the waves that double the cell, at X, is 46 cm⁻¹, moving the atoms mostly across the wavevector, with 49% of its kinetic energy on As, 26% on Y and 25% on Ca (10% on Ca3). A mode can be low because its atoms are heavy, so these shares needn't show which atom is held most loosely.", "A separate calculation of its harmonic spectrum, by frozen waves, found no imaginary mode at its own wavevectors."]}, "run_times": {"this_property": ["Drawing of randomly displaced supercells: 2 s on 4 vCPUs (Intel Xeon).", "r²SCAN single point, 54 runs: from 11 s (84 atoms, 4 k-points) to 3.7 min (140 atoms, 2×2×2 k-mesh) on 16 vCPUs, summing to 43 min.", "r²SCAN DFPT permittivity and Born charges with their ground state (28 atoms, 32 k-points, further k-points of its own for the field's response): 79 s on 16 vCPUs (Intel Xeon).", "phono3py and FourPhonon, phonon Boltzmann transport with three-phonon scattering and randomly sampled four-phonon processes, after a fit of force constants to given forces (28 atoms, 125 three-phonon q-points): 95 s on 16 vCPUs (AMD EPYC).", "Together these used 12 vCPU-hours."]}}